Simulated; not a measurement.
{"series": "Core-level shifts of the host's atoms around a guest on a site of Ge next to an interstitial H in SiGe, ordered as zinc blende (the real alloy is random)", "what_changes": "the guest and the charge, and with them at times the shape or the kind of site", "about": "These values are gathered from the members' own records, and the series may have further members that aren't given here. A pair of members is compared in the methods that have both. The methods disagree on it if two put it in opposite orders, each by more than any stated margin, and it's otherwise too close to tell if one is within that margin. Signs are counted likewise. A percentage is null where the mean size is within the margin. Agreement between methods doesn't show that they're right.", "quantities": [{"quantity": "the Si 2p shift of the defect's own Si, or else of the one whose bonds it changes most, or if our count of bonds finds none, of the one within 5.5 Å that has the largest initial-state shift, against its own site in the perfect crystal (or, if it's on none, the mean of the sites), in eV", "methods_and_checks": ["Each is a ΔSCF shift in VASP, with a whole core hole, on r²SCAN's structure in a cell of 216 sites, and is positive for a higher binding energy. A small v is a vacancy. This method missed its lab check: r²SCAN's shifts of hosts' atoms were a mean 56% off those measured for the same bonds at surfaces, at interfaces and in films, mostly too large at charged defects and too small at neutral ones, and its shifts of guests were 89% off. That of Si–H in silicon had the wrong sign, and no metal's line was checked. In our tests on a few gas molecules, the frozen core of this PAW file for Si made Si 2p shifts about 10% larger than all-electron ΔSCF's in PySCF with bonds to F or Cl, and about 20% with bonds to O. With one k-point, atoms that should be alike beside a deep defect in silicon can differ in their places and shifts, and the most shifted of them is the one given. This host's narrow gap probably gives it the same error."], "members": [{"member": "B_Ge–H_i(0)", "note": "The Si is on or near a site of its own, 1.6 Å from the nearest part of the defect, and has 1 H at 1.62 Å, 3 Ge at 2.39 Å and 1 B at 2.97 Å. With the hole the lowest empty level lies only 0.15 eV in r²SCAN above the highest filled one, at this k-point, and the far atoms feel only part of the charge that they do of a hole in the perfect crystal (63% in r²SCAN). So some charge may have fallen towards that hole, or another final state may lie close by, and this shift is less sure.", "r²SCAN": 0.6, "HSE06": 0.71}, {"member": "P_Ge–H_i(0)", "note": "The Si is on or near a site of its own, 1.5 Å from the nearest part of the defect, and has 1 H at 1.53 Å, 3 Ge at 2.37 Å and 1 P at 3.05 Å. Another Si shifts the other way, by +0.39 eV in r²SCAN.", "r²SCAN": -0.21, "HSE06": -0.2, "PBEsol": -0.21}, {"member": "Sn_Ge–H_i(-1)", "note": "The Si is on or near a site of its own, 1.6 Å from the nearest part of the defect, and has 1 H at 1.60 Å, 3 Ge at 2.38 Å and 1 Sn at 2.72 Å.", "r²SCAN": -0.52, "HSE06": -0.52, "PBEsol": -0.5}], "agreement": {"margin": 0.1, "all methods": {"on_each_member's_sign": {"agree": 3, "disagree": 0}, "on_each_pair's_order": {"agree": 3, "disagree": 0}}, "HSE06 against r²SCAN": {"on_each_member's_sign": {"agree": 3, "disagree": 0}, "on_each_pair's_order": {"agree": 3, "disagree": 0}, "mean_difference": 0.04, "mean_absolute_difference_as_percent_of_the_mean_size": 9.0, "mean_absolute_difference_in_changes_between_members_as_percent_of_their_mean_size": 9.8}, "PBEsol against r²SCAN": {"on_each_member's_sign": {"agree": 2, "disagree": 0}, "on_each_pair's_order": {"agree": 1, "disagree": 0}, "mean_difference": 0.01, "mean_absolute_difference_as_percent_of_the_mean_size": 2.7, "mean_absolute_difference_in_changes_between_members_as_percent_of_their_mean_size": 6.5}}}]}